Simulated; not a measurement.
{"formula": "HfNi3Ga2", "space_group": "P6_3/mmc", "property": "Bader charges", "method": {"name": "r²SCAN, with Bader's analysis of the density", "program": "our DFT code", "known_error": "In our tests on over 100 crystals, our DFT code's and VASP's mean charges of an element differed by 0.01 e in the median, and by about 0.3 e at most, in perchlorates, where our DFT code's match a calculation with all the electrons."}, "notes": ["Sites are numbered by element in the order of the structure's list, and are given only where an element's atoms differ by 0.05 e or more.", "A Bader charge is not an oxidation state: in a salt it's usually smaller, and in an alloy it also counts how the atoms share the space.", "Our own script averages the atoms' charges, and gives any maximum of the density on a bond between two like atoms of a non-metal or metalloid to those atoms.", "Electrons between the atoms, as in an electride, count as an atom's unless the density has a maximum there.", "The values leave out spin–orbit coupling."], "values": {"mean_charges_e": {"Hf": 1.73, "Ni": -0.66, "Ga": 0.12}, "charges_of_unlike_sites_e": {"Ni1": -0.37, "Ni2": -0.8}, "mean_basin_volumes_Å3": {"Hf": 13.2, "Ni": 13.5, "Ga": 13.2}}, "structure": {"cell": {"a": 4.036, "c": 11.372}, "sites": [["Hf", "2b", 0, 0, 0.25], ["Ni", "2a", 0, 0, 0], ["Ni", "4f", "1/3", "2/3", 0.1345], ["Ga", "4f", "1/3", "2/3", 0.5827]], "relaxed_in": "r²SCAN", "starting_structure": "a guess, made by putting other elements into another crystal's structure, and relaxing or resizing it with learned potentials"}, "ground_state": {"method": "r²SCAN", "program": "our DFT code", "energy_above_hull_meV_per_atom": 9, "magnetic_order": "none"}, "run_times": {"this_property": ["Our DFT code, r²SCAN single point with Bader charges (12 atoms, 720 k-points): 41 s on 4 vCPUs (AMD EPYC)."]}}